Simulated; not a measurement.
{"formula": "Y3Pt2Sn4", "space_group": "C2/m", "property": "electric field gradients and quadrupole couplings", "method": {"name": "r²SCAN", "program": "dft", "known_error": "These runs use's own PAW data, which differ from the ground state's."}, "notes": ["The gradients are for atoms at rest. Vzz is the tensor's principal value of largest size. A site's number counts its element's sites in the structure's order.", "Spin–orbit coupling is left out, which can move the gradients at and beside Pt and Sn. In our tests it moved some heavy elements' by next to nothing, and Bi's in Bi₂Se₃ by over half.", "We haven't compared a gradient at Pt with measurement, so the known error doesn't cover it."], "caution": "Some of these results are doubtful; see the notes after them.", "structure": {"cell": {"a": 11.276, "b": 4.589, "c": 8.905, "beta": 106.8}, "sites": [["Y", "2a", 0, 0, 0], ["Y", "4i", 0.3228, 0, 0.3559], ["Pt", "4i", 0.3789, 0, 0.6987], ["Sn", "4i", 0.0324, 0, 0.3595], ["Sn", "4i", 0.2942, 0, 0.9419]], "relaxed_in": "r²SCAN", "starting_structure": "a guess, made by putting other elements into a known structure and scaling its cell"}, "values": {"sites": {"Y1": {"Vzz_1e21_V_per_m2": 2.59, "asymmetry": 0.06}, "Y2": {"Vzz_1e21_V_per_m2": -1.9, "asymmetry": 0.34}, "Pt": {"Vzz_1e21_V_per_m2": 22.5, "asymmetry": 0.58, "Vzz_axis": "at 76° to its shortest bond (to Sn)"}, "Sn1": {"Vzz_1e21_V_per_m2": -10.7, "asymmetry": 0.67}, "Sn2": {"Vzz_1e21_V_per_m2": 10.3, "asymmetry": 0.34}}}, "ground_state": {"method": "r²SCAN", "program": "dft", "energy_above_hull_meV_per_atom": 153, "magnetic_order": "none"}, "notes_on_the_results": {"notes": ["By Löwdin's projections in the DFT code, Pt's d orbitals hold 9.08 electrons, and dxy + dx²−y² − (dxz + dyz)/2 − dz² is −0.11, with z along the axis of Vzz. These counts move charge from anions to cations, so they compare only between sites with like neighbours, and to about 0.03 electron. A positive imbalance makes Vzz more positive, but uneven p orbitals, which aren't counted, often outweigh it.", "The gradient at Pt is what is left of large parts that cancel.", "At Y1, Y2, Sn1 and Sn2, a coarser mesh of k-points may change the gradient by up to a quarter, or by 0.04 × 10²¹ V/m² where it is small.", "The remaining notes are on the crystal's structure and ground state.", "Started from a learned potential's guess instead, DFT relaxes the crystal into another form, with space group C2/m and 23.73 Å³ per atom, which is 38 meV per atom lower, and which the energy above the hull doesn't count."]}, "run_times": {"this_property": ["r²SCAN single point with electric field gradients (9 atoms, 1,920 k-points): 80 s on 16 vCPUs (Intel Xeon).", "r²SCAN single point with electric field gradients on a coarser k-mesh as a check (9 atoms, 972 k-points): 2.3 min on 4 vCPUs (Intel Xeon).", "r²SCAN single point (9 atoms, 480 k-points): 15 s on 16 vCPUs (AMD EPYC).", "Together these used 35 vCPU-minutes."]}}